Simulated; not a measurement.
{"series": "Ordered monolayers: R–SH → RS* + ½ H₂; bare Ti(0001); 4.49 molecules per nm²", "what_changes": "the tail", "about": "These values are gathered from the members' own records, and the series may have further members that aren't given here. A pair of members is compared in the methods that have both. The methods disagree on it if two put it in opposite orders, each by more than any stated margin, and it's otherwise too close to tell if one is within that margin. Signs are counted likewise. A percentage is null where the mean size is within the margin. Agreement between methods doesn't show that they're right.", "quantities": [{"quantity": "the energy of the equation, per molecule, in eV", "methods_and_checks": ["Plane-wave PAW DFT in VASP 6.6.1, at 0 K with no vibrations. rev-vdW-DF2 relaxed the structures, and r²SCAN+rVV10, optB88-vdW and BEEF-vdW are single points on those. These calculations missed our marks against measured monolayers, as their changes of work function are off by 69 to 87%, mostly too negative, and their energies are unchecked. A second, harder search of 55 random layers found a packing over 0.1 eV lower for 3 of them, by up to 0.3 eV (16%). It moved their changes of work function, which depend strongly on the packing, by about 0.14 eV (12%) on average, and by up to 1.6 eV."], "members": [{"member": "R = butyl", "note": "A run with spin in rev-vdW-DF2, on the relaxations' k-points, kept 1.8 μB a cell, which the values leave out.", "rev-vdW-DF2": -2.98, "r²SCAN+rVV10": -3.23, "optB88-vdW": -3.1, "BEEF-vdW": -2.64}, {"member": "R = phenyl", "note": "A ring has leant over, and binds the metal through its own carbons, so its values are unlike an upright layer's, which in BEEF-vdW is often the lower. A run with spin in rev-vdW-DF2, on the relaxations' k-points, kept 4.2 μB a cell, which the values leave out.", "rev-vdW-DF2": -3.77, "r²SCAN+rVV10": -4.2, "optB88-vdW": -3.66, "BEEF-vdW": -2.85}, {"member": "R = octyl", "note": "A run with spin in rev-vdW-DF2, on the relaxations' k-points, kept 1.8 μB a cell, which the values leave out.", "rev-vdW-DF2": -3.32, "r²SCAN+rVV10": -3.58, "optB88-vdW": -3.59, "BEEF-vdW": -2.91}, {"member": "R = dodecyl", "note": "A run with spin in rev-vdW-DF2, on the relaxations' k-points, kept 1.9 μB a cell, which the values leave out.", "rev-vdW-DF2": -3.67, "r²SCAN+rVV10": -3.94, "optB88-vdW": -4.08, "BEEF-vdW": -3.14}, {"member": "R = octadecyl", "note": "A run with spin in rev-vdW-DF2, on the relaxations' k-points, kept 1.8 μB a cell, which the values leave out.", "rev-vdW-DF2": -4.19, "r²SCAN+rVV10": -4.47, "optB88-vdW": -4.82, "BEEF-vdW": -3.55}], "agreement": {"margin": 0.1, "all methods": {"on_each_member's_sign": {"agree": 5, "disagree": 0}, "on_each_pair's_order": {"agree": 8, "disagree": 1, "too_close_to_tell": 1}}, "r²SCAN+rVV10 against rev-vdW-DF2": {"on_each_member's_sign": {"agree": 5, "disagree": 0}, "on_each_pair's_order": {"agree": 9, "disagree": 0, "too_close_to_tell": 1}, "mean_difference": -0.298, "mean_absolute_difference_as_percent_of_the_mean_size": 8.3, "mean_absolute_difference_in_changes_between_members_as_percent_of_their_mean_size": 13.2}, "optB88-vdW against rev-vdW-DF2": {"on_each_member's_sign": {"agree": 5, "disagree": 0}, "on_each_pair's_order": {"agree": 8, "disagree": 0, "too_close_to_tell": 2}, "mean_difference": -0.264, "mean_absolute_difference_as_percent_of_the_mean_size": 8.6, "mean_absolute_difference_in_changes_between_members_as_percent_of_their_mean_size": 61.7}, "BEEF-vdW against rev-vdW-DF2": {"on_each_member's_sign": {"agree": 5, "disagree": 0}, "on_each_pair's_order": {"agree": 8, "disagree": 0, "too_close_to_tell": 2}, "mean_difference": 0.568, "mean_absolute_difference_as_percent_of_the_mean_size": 15.8, "mean_absolute_difference_in_changes_between_members_as_percent_of_their_mean_size": 48.4}}}, {"quantity": "the change of work function, in eV", "methods_and_checks": ["Plane-wave PAW DFT in VASP 6.6.1, at 0 K with no vibrations. rev-vdW-DF2 relaxed the structures, and r²SCAN+rVV10, optB88-vdW and BEEF-vdW are single points on those. These calculations missed our marks against measured monolayers, as their changes of work function are off by 69 to 87%, mostly too negative, and their energies are unchecked. A second, harder search of 55 random layers found a packing over 0.1 eV lower for 3 of them, by up to 0.3 eV (16%). It moved their changes of work function, which depend strongly on the packing, by about 0.14 eV (12%) on average, and by up to 1.6 eV."], "members": [{"member": "R = butyl", "note": "A run with spin in rev-vdW-DF2, on the relaxations' k-points, kept 1.8 μB a cell, which the values leave out.", "rev-vdW-DF2": -1.94, "r²SCAN+rVV10": -2.21, "optB88-vdW": -1.92, "BEEF-vdW": -1.83}, {"member": "R = phenyl", "note": "A ring has leant over, and binds the metal through its own carbons, so its values are unlike an upright layer's, which in BEEF-vdW is often the lower. A run with spin in rev-vdW-DF2, on the relaxations' k-points, kept 4.2 μB a cell, which the values leave out.", "rev-vdW-DF2": -1.72, "r²SCAN+rVV10": -1.98, "optB88-vdW": -1.67, "BEEF-vdW": -1.55}, {"member": "R = octyl", "note": "A run with spin in rev-vdW-DF2, on the relaxations' k-points, kept 1.8 μB a cell, which the values leave out.", "rev-vdW-DF2": -1.94, "r²SCAN+rVV10": -2.19, "optB88-vdW": -1.92, "BEEF-vdW": -1.82}, {"member": "R = dodecyl", "note": "A run with spin in rev-vdW-DF2, on the relaxations' k-points, kept 1.9 μB a cell, which the values leave out.", "rev-vdW-DF2": -1.93, "r²SCAN+rVV10": -2.17, "optB88-vdW": -1.91, "BEEF-vdW": -1.83}, {"member": "R = octadecyl", "note": "A run with spin in rev-vdW-DF2, on the relaxations' k-points, kept 1.8 μB a cell, which the values leave out.", "rev-vdW-DF2": -1.93, "r²SCAN+rVV10": -2.18, "optB88-vdW": -1.91, "BEEF-vdW": -1.81}], "agreement": {"margin": 0.3, "all methods": {"on_each_member's_sign": {"agree": 5, "disagree": 0}, "on_each_pair's_order": {"agree": 0, "disagree": 0, "too_close_to_tell": 10}}, "r²SCAN+rVV10 against rev-vdW-DF2": {"on_each_member's_sign": {"agree": 5, "disagree": 0}, "on_each_pair's_order": {"agree": 0, "disagree": 0, "too_close_to_tell": 10}, "mean_difference": -0.254, "mean_absolute_difference_as_percent_of_the_mean_size": 13.4, "mean_absolute_difference_in_changes_between_members_as_percent_of_their_mean_size": null}, "optB88-vdW against rev-vdW-DF2": {"on_each_member's_sign": {"agree": 5, "disagree": 0}, "on_each_pair's_order": {"agree": 0, "disagree": 0, "too_close_to_tell": 10}, "mean_difference": 0.026, "mean_absolute_difference_as_percent_of_the_mean_size": 1.4, "mean_absolute_difference_in_changes_between_members_as_percent_of_their_mean_size": null}, "BEEF-vdW against rev-vdW-DF2": {"on_each_member's_sign": {"agree": 5, "disagree": 0}, "on_each_pair's_order": {"agree": 0, "disagree": 0, "too_close_to_tell": 10}, "mean_difference": 0.124, "mean_absolute_difference_as_percent_of_the_mean_size": 6.6, "mean_absolute_difference_in_changes_between_members_as_percent_of_their_mean_size": null}}}]}